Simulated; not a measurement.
{"series": "Competing phases: perovskite BaTiO₃ with 6 M for Ba and 6 Zr for Ti in 8 formula units, with its cations in a quasi-random order, stress-free", "what_changes": "M", "about": "These values are gathered from the members' own records, and the series may have further members that aren't given here. A pair of members is compared in the methods that have both. The methods disagree on it if two put it in opposite orders, each by more than any stated margin, and it's otherwise too close to tell if one is within that margin. Signs are counted likewise. A percentage is null where the mean size is within the margin. Agreement between methods doesn't show that they're right.", "quantities": [{"quantity": "its energy over the compounds into which it could split, in meV per formula unit", "methods_and_checks": ["DFT in VASP at 0 K, in small ordered cells, from structures that the learned potential PET-MAD proposed. Each functional has its own relaxations, but for HSE06, which is on the r²SCAN+rVV10 structures. For such cells it has no check against measurements. A doped cell is one arrangement in one shape of cell, either of which can decide the sign of a change."], "members": [{"member": "Ca", "note": "As the cell repeats, its remaining Ba and Ti atoms form endless rows of sites under 4 Å apart. ", "r²SCAN+rVV10": 140.0, "PBEsol": 129.7, "LDA": 147.1, "HSE06": 122.0}, {"member": "Sr", "note": "As the cell repeats, its remaining Ba and Ti atoms form endless rows of sites under 4 Å apart."}]}]}